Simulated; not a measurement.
{"property": "migration barrier, by several methods", "host": "AlAs", "host_structure": "zinc-blende", "defect": "interstitial V", "charge": 0, "unpaired_electrons": 5, "definition": "The highest point of the lowest path that was found on which the guest can travel without end in at least one direction, counted from the defect's lowest form (a form is a relaxed local minimum), at a fixed charge and spin. As for diffusion in equilibrium, the path needn't pass through that form, though a guest that starts there has to get out of it first. The guest may take a host atom's site while that atom stays beside it (within 3.3 Å for the lowest form, unless the path has a lower one, and about 4.7 Å on the way, or 0.3 Å more in the larger cell). It leaves out the energy to form the defect, and any trapping at others. That path is r²SCAN's, for travel in all three dimensions. A rough first look in r²SCAN tried the charges +4, +3, +2, +1 and 0, and set aside +3, for which it had no lowest form that held its carriers. This one was taken as the lowest of the rest over part of the gap. It needn't be the stable one at a given Fermi level.", "in_every_method": "The structures are r²SCAN's, in fixed supercells on the host's r²SCAN lattice, and the other methods' values are at those. A method shares the doubts of those that it builds on. There is no zero-point, thermal or spin–orbit term, and the two functionals have no added dispersion term. The number of unpaired electrons is held.", "check_against_measurements": "The measured barriers were of guests and vacancies, mostly in silicon, all under 2.1 eV, and none of a halogen. RPA+ and CCSD(T) came no nearer than r²SCAN. The search can miss a lower form or path, which no later method would mend, and a measured barrier can include trapping or be along a harder direction.", "methods": [{"method": "r²SCAN", "program": "dft", "how": "Plane-wave PAW DFT, on the host's r²SCAN lattice, with the supercell fixed and all atoms free. Forms were relaxed from many starts and joined by climbing-image elastic bands, in r²SCAN at 420 eV, in 64 sites with 2×2×2 k-points. The search then went on from its low forms and hops in 216 sites with one mean-value k-point. In all it took 136 relaxations and 71 bands in r²SCAN. r²SCAN's barrier is from single points on the deciding structures, at 520 eV with 2×2×2 k-points. Those runs were made earlier, and aren't among the times below.", "known_error": "It missed 20 measured barriers in covalent semiconductors by 0.11 eV on average (at worst 0.75 too low).", "barrier_eV": 1.02}, {"method": "HSE06", "program": "dft", "how": "r²SCAN's value, plus the change from r²SCAN to HSE06 in self-consistent single points, in 64 sites at 520 eV with 2×2×2 k-points.", "known_error": "It missed 20 measured barriers in covalent semiconductors by 0.14 eV on average (at worst 0.76 too low).", "barrier_eV": 0.96}, {"method": "RPA+ on r²SCAN's orbitals", "program": "dft", "how": "r²SCAN's value, plus the change from r²SCAN to exact exchange with random-phase correlation and a local short-range correction, evaluated once on r²SCAN's orbitals. That is for the whole cell of 64 sites at 500 eV, without the cores' correlation, at the one k-point (½, ½, 0).", "known_error": "It missed 19 measured barriers in covalent semiconductors by 0.11 eV on average (at worst 0.78 too low). Another k-point moved its change by up to 0.24 eV in a test with a small gap, and by 0.03 or less in four others.", "barrier_eV": 1.07, "each_run_with_its_scf": ["23.8 minutes on 32 vCPUs, with 23 GiB", "25.4 minutes on 32 vCPUs, with 23 GiB"]}, {"method": "RPA+ on HSE06's orbitals", "program": "dft", "how": "HSE06's value, plus the change from HSE06 to exact exchange with random-phase correlation and a local short-range correction, evaluated once on HSE06's orbitals. That is for the whole cell of 64 sites at 500 eV, without the cores' correlation, at the one k-point (½, ½, 0).", "known_error": "It missed 20 measured barriers in covalent semiconductors by 0.11 eV on average (at worst 0.77 too low). Other k-points moved its change by up to 0.05 eV in five hops in Si and Ge.", "barrier_eV": 1.05, "each_run_with_its_scf": ["32.3 minutes on 32 vCPUs, with 36 GiB", "35.6 minutes on 32 vCPUs, with 36 GiB"]}, {"method": "CCSD(T) embedded in RPA+", "program": "dft", "how": "The value in RPA+ on HSE06's orbitals, plus the change when coupled cluster with singles, doubles and perturbative triples replaces it for a region around the defect, in the same cell and at the same k-point. It keeps about 8 to 11 virtual natural orbitals for each occupied one, with an MP2 correction for more. The rest of the crystal stays in RPA+.", "known_error": "It missed 20 measured barriers in covalent semiconductors by 0.11 eV on average (at worst 0.73 too low). A larger region or more virtual orbitals moved it by up to 0.03 eV in five simple closed-shell hops.", "why_null": "It wasn't run, since a region of whole shells, with all the nearest neighbours of the atoms that change, would have over about 33 occupied orbitals, the limit that was set for these machines' memory.", "barrier_eV": null}], "structures": {"about": "r²SCAN's places in the smaller cell, in Å, of the atoms near the change, at the minimum and then at the saddle, where like atoms are paired by nearness. The saddle needn't lie beside the minimum, so the arrows needn't show a single hop, and an atom's periodic image may be nearer to the guest than the place that is shown.", "unit_cell_ang": [[5.678, 0.0, 0.0], [0.0, 5.678, 0.0], [0.0, 0.0, 5.678]], "supercell_ang": [[0.0, -11.356, 0.0], [-11.356, 0.0, 0.0], [0.0, 0.0, -11.356]], "atoms": ["V 0.00 0.00 0.00 → -0.79 0.78 0.79", "As -1.48 1.47 -1.48 → -1.47 1.46 -1.53", "As 1.48 1.47 1.48 → 1.53 1.46 1.47", "As -1.48 -1.49 1.48 → -1.47 -1.54 1.47", "Al 0.00 2.85 0.00 → 0.08 2.99 -0.08", "Al -2.86 -0.01 0.00 → -3.00 -0.09 -0.08", "Al 0.00 -0.01 2.86 → 0.08 -0.09 3.00", "As 1.48 -1.49 -1.48 → 1.39 -1.40 -1.39", "Al 2.86 -0.01 0.00 → 2.85 0.00 0.01", "Al 0.00 -0.01 -2.86 → -0.01 0.00 -2.85", "Al 0.00 -2.87 0.00 → -0.01 -2.86 0.01"]}, "run_times": ["r²SCAN single point, in the DFT code, 2 runs (65 atoms): 42 to 47 s each on 16 vCPUs (AMD EPYC).", "HSE06 single point, in the DFT code, 2 runs (65 atoms): 274 to 283 s each on 16 vCPUs (AMD EPYC).", "RPA+ single point on r²SCAN's orbitals, in the DFT code, 2 runs (65 atoms): 1,429 to 1,524 s each on 32 vCPUs (AMD EPYC).", "RPA+ single point on HSE06's orbitals, in the DFT code, 2 runs (65 atoms): 1,941 to 2,137 s each on 32 vCPUs (AMD EPYC)."]}